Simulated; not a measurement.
{"material": "P2₁2₁2₁ Ag₂SiO₃(001) on Pn-3m Ag₂O(110)", "family": "junctions of semiconductors and insulators", "design": {"substrate": "Ag2O", "film": "Ag2SiO3", "fit": 1}, "method": "One abrupt interface between two stoichiometric slabs in vacuum, at 0 K, with the film strained to the substrate. Indices are on the axes of each space group's standard setting. Each crystal was relaxed beforehand in r²SCAN+rVV10 in VASP. The learned potential PET-MAD ranked its faces and endings, and with D3 chose the arrangement, and but for magnetic metals and some other magnets set the film's thinning and inner displacements and each slab's far face, which DFT holds as they are. r²SCAN+rVV10 in our DFT code (PAW, 480 eV, dipole correction) relaxed up to 6 Å on each side of the interface, and the same atoms of each slab alone, for up to three pairs of endings. The values are those of the pair with the highest work of separation less the cost of its two cuts, which is the potential's less what the bare slabs gain in DFT. Band edges are those of the unstrained bulk crystals in HSE06, plus any spin–orbit shift from r²SCAN in VASP, lined up by the atoms' potentials in each slab's middle, and followed to the interface along any field there.", "check_against_measurements": {"summary": "The valence offsets were compared with published measurements on 103 pairs, whatever face was measured, and the conduction offsets on 40, many of them derived from measured gaps. They were 0.91 and 0.93 eV off (root mean square). Half of the valence offsets were within 0.38 eV, but 19 missed by over 1 eV, and the worst by 3.9 eV. Sorted afterwards, those with a face that is said to be made neutral by a partly filled plane, or with a warning of a field, did no better than predicting no change, and those with a gap of over 6 eV were about 1.2 eV off. The work and the dipole are unchecked. About a fifth of the library was added after this comparison: most of its magnets, ordered alloys and semimetals, every crystal of over 24 atoms, and those with Pr, Nd or a noble gas.", "properties": {"valence offset": {"bar": "missed, with a mean error in a change of 0.92 eV, against a bar of 0.35 and 1.76 for predicting no change", "least_change_taken_as_resolved": "0.95 eV"}, "conduction offset": {"bar": "missed, with a mean error in a change of 0.70 eV, against a bar of 0.35 and 1.42 for predicting no change", "least_change_taken_as_resolved": "0.95 eV"}}}, "warnings": ["Nothing tests how far the two crystals would react in time, or whether this interface could be grown. Other faces, endings or oxygen contents can give very different values."], "caution": "Some of these results are doubtful; see the notes after them.", "substrate": {"formula": "Ag2O", "space_group": "Pn-3m", "lattice_lengths_A": [4.729, 4.729, 4.729], "face": "(110)", "cells_in_the_ending": 1, "outer_planes_before_relaxing": "Ag, Ag₂O₂ at 1.7 Å (the cut goes through a plane of Ag₂, and leaves it partly filled, with Ag)", "on_the_relaxed_bare_face": "each element's outermost atom lies at a depth of 0.0 Å for Ag and 0.6 Å for O", "hse06_gap_eV": 1.03, "r2scan_rvv10_gap_without_spin_orbit_coupling_eV": 0.24, "spin_orbit_coupling_included": true, "bare_ionisation_energy_eV": 4.98, "bare_electron_affinity_eV": 3.95}, "film": {"formula": "Ag2SiO3", "space_group": "P2_12_12_1", "lattice_lengths_A": [4.551, 6.998, 9.953], "face": "(001)", "cells_in_the_ending": 1, "outer_planes_before_relaxing": "Ag, O at 0.7 Å, Ag at 1.6 Å, SiO₂ at 2.3 Å", "on_the_relaxed_bare_face": "each element's outermost atom lies at a depth of 0.0 Å for Ag, 0.3 Å for O and 1.8 Å for Si", "note": "The lattice lengths are the unstrained crystal's, and the bare levels the strained film's.", "hse06_gap_eV": 2.02, "r2scan_rvv10_gap_without_spin_orbit_coupling_eV": 0.99, "spin_orbit_coupling_included": true, "bare_ionisation_energy_eV": 6.15, "bare_electron_affinity_eV": 4.13}, "fit": "1 cell of Ag₂SiO₃(001) on 1 of Ag₂O(110), with [100] along [001], in 31.6 Å² and 102 atoms; the film is strained by +3.9% and −4.4% in the plane and +0.5% along its normal", "values": {"valence_offset_eV": -0.54, "conduction_offset_eV": 0.45, "work_of_separation_J_per_m2": 1.66, "shortest_distance_across_A": 2.09, "interface_dipole_eV": 0.63, "alignment": "straddling (type I), with the lower conduction edge in Ag₂O and the higher valence edge in Ag₂O"}, "standard_errors": {}, "definitions": {"valence_offset_eV": "The film's valence edge less the substrate's.", "conduction_offset_eV": "The film's conduction edge less the substrate's.", "work_of_separation_J_per_m2": "The energy to part the interface into two relaxed slabs, with the film still strained.", "shortest_distance_across_A": "The shortest distance between an atom of the substrate and one of the film.", "interface_dipole_eV": "How far joining raises the film's levels against the substrate's, from where a common vacuum level puts them."}, "search": ["the learned potential PET-MAD, with D3's dispersion, relaxed 32 placings, and has a work of separation of 1.65 J/m² for this one", "Ag₂O ends, before relaxing and in one cell of its face, in Ag, Ag₂O₂ at 1.7 Å (the cut goes through a plane of Ag₂, and leaves it partly filled, with Ag)", "Ag₂SiO₃ ends, before relaxing and in one cell of its face, in Ag, O at 0.7 Å, Ag at 1.6 Å, SiO₂ at 2.3 Å", "Ag₂SiO₃ is chiral, and the search may have laid it in either hand"], "other_endings": [], "bonding": "shortest distance across 2.09 Å (Ag–O, the film's atom first); contacts within 1.17 times their covalent radii and 0.7 Å of both atoms' shortest: Ag–O 3.2 per nm² at 2.09 Å, O–Ag 3.2 per nm² at 2.14 Å, Ag–Ag 3.2 per nm² at 2.75 Å", "structure": {"cell_A": [[4.729, 0.0, 0.0], [0.0, 6.687, 0.0], [0.0, 0.0, 61.44]], "symbols": "Ag Ag Ag O O Ag Ag Ag Ag O O Ag Ag Ag Ag O O Ag Ag Ag Ag O O Ag Ag Ag Ag O O Ag Ag Ag Ag O O Ag Ag Ag Ag O O Ag Ag O Ag Si O O O O Si Ag O Ag Ag O Ag Si O O O O Si Ag O Ag Ag O Ag Si O O O O Si Ag O Ag Ag O Ag Si O O O O Si Ag O Ag Ag O Ag Si O O O O Si Ag O Ag", "substrate_atoms": 42, "positions_from_the_learned_potential_A": [[2.15, 0.01, 6.82], [3.85, 1.83, 7.77], [3.86, 4.88, 7.76], [0.09, 0.02, 7.49], [2.53, 3.36, 7.58], [1.35, 3.36, 9.24], [1.01, 0.01, 9.4], [3.59, 5.02, 10.95], [3.59, 1.69, 10.94], [0.09, 3.36, 10.89], [2.38, 0.01, 10.97], [1.18, 0.0, 12.62], [1.18, 3.34, 12.62], [3.55, 1.67, 14.29], [3.55, 5.02, 14.29], [0.0, 0.0, 14.29], [2.36, 3.34, 14.29], [1.18, 3.34, 15.97], [1.18, 0.0, 15.97], [3.55, 5.02, 17.64], [3.55, 1.67, 17.64], [0.0, 3.34, 17.64], [2.36, 0.0, 17.64], [1.18, 0.0, 19.31], [1.18, 3.34, 19.31], [3.55, 1.67, 20.98], [3.55, 5.02, 20.98], [0.0, 0.0, 20.98], [2.36, 3.34, 20.98], [1.18, 3.34, 22.65], [1.18, 0.0, 22.65], [3.57, 5.02, 24.32], [3.57, 1.66, 24.29], [0.02, 3.34, 24.34], [2.36, 0.0, 24.34], [1.49, 0.15, 26.2], [1.41, 3.39, 25.85], [3.98, 1.88, 27.59], [3.9, 5.33, 27.51], [0.48, 0.27, 28.0], [2.79, 3.53, 27.36], [1.9, 0.13, 29.53], [3.75, 3.87, 54.62], [1.58, 4.11, 54.37], [1.4, 0.85, 52.28], [1.16, 3.9, 52.84], [0.11, 5.11, 52.4], [0.27, 2.55, 52.65], [2.86, 6.47, 51.27], [2.45, 3.93, 51.79], [3.58, 5.05, 51.34], [3.81, 1.87, 50.83], [4.21, 4.72, 49.86], [0.99, 6.56, 49.6], [0.96, 3.23, 49.24], [2.44, 1.62, 49.0], [2.89, 5.09, 48.12], [3.13, 1.69, 47.53], [4.28, 0.51, 47.39], [3.83, 3.09, 47.24], [1.47, 5.52, 46.58], [1.92, 1.41, 46.43], [0.76, 0.23, 46.3], [0.53, 3.51, 45.7], [0.08, 0.32, 44.82], [3.26, 5.35, 44.72], [3.48, 2.0, 44.11], [1.93, 3.66, 44.01], [1.48, 0.17, 43.12], [1.25, 3.57, 42.53], [0.1, 4.76, 42.39], [0.54, 2.17, 42.25], [2.91, 6.43, 41.58], [2.46, 3.85, 41.44], [3.62, 5.03, 41.3], [3.85, 1.75, 40.7], [4.3, 4.95, 39.82], [1.11, 6.6, 39.71], [0.91, 3.26, 39.12], [2.44, 1.6, 39.0], [2.89, 5.09, 38.12], [3.13, 1.69, 37.53], [4.28, 0.51, 37.39], [3.83, 3.09, 37.24], [1.47, 5.52, 36.58], [1.92, 1.41, 36.43], [0.76, 0.23, 36.29], [0.53, 3.51, 35.7], [0.12, 0.3, 34.8], [3.29, 5.39, 34.69], [3.51, 2.0, 34.1], [1.96, 3.69, 34.07], [1.58, 0.22, 32.93], [1.27, 3.6, 32.6], [0.13, 4.82, 32.46], [0.55, 2.2, 32.31], [3.16, 6.46, 31.25], [2.47, 3.9, 31.53], [3.73, 4.93, 31.24], [4.2, 1.81, 30.35], [4.37, 4.4, 29.89], [1.37, 3.77, 28.89]], "relaxed_positions_A": [[2.15, 0.01, 6.82], [3.85, 1.83, 7.77], [3.86, 4.88, 7.76], [0.09, 0.02, 7.49], [2.53, 3.36, 7.58], [1.35, 3.36, 9.24], [1.01, 0.01, 9.4], [3.59, 5.02, 10.95], [3.59, 1.69, 10.94], [0.09, 3.36, 10.89], [2.38, 0.01, 10.97], [1.18, 0.0, 12.62], [1.18, 3.34, 12.62], [3.55, 1.67, 14.29], [3.55, 5.02, 14.29], [0.0, 0.0, 14.29], [2.36, 3.34, 14.29], [1.18, 3.34, 15.97], [1.18, 0.0, 15.97], [3.55, 5.02, 17.64], [3.55, 1.67, 17.64], [0.0, 3.34, 17.64], [2.36, 0.0, 17.64], [1.18, 0.0, 19.31], [1.18, 3.34, 19.31], [3.55, 1.67, 20.98], [3.55, 5.02, 20.98], [0.0, 0.0, 20.98], [2.36, 3.34, 20.98], [1.18, 3.34, 22.65], [1.18, 0.0, 22.65], [3.56, 5.03, 24.34], [3.56, 1.66, 24.29], [0.0, 3.34, 24.32], [2.34, -0.0, 24.35], [1.46, 0.15, 26.21], [1.4, 3.39, 25.83], [3.97, 1.88, 27.61], [3.87, 5.35, 27.5], [0.48, 0.28, 28.01], [2.78, 3.52, 27.34], [1.9, 0.13, 29.55], [3.77, 3.88, 54.59], [1.6, 4.11, 54.34], [1.41, 0.86, 52.25], [1.18, 3.9, 52.81], [0.12, 5.12, 52.36], [0.29, 2.56, 52.62], [2.88, 6.47, 51.24], [2.47, 3.94, 51.76], [3.6, 5.06, 51.3], [3.83, 1.88, 50.8], [4.23, 4.72, 49.83], [1.0, 6.56, 49.57], [0.98, 3.23, 49.2], [2.46, 1.63, 48.97], [2.91, 5.1, 48.09], [3.14, 1.7, 47.5], [4.3, 0.52, 47.36], [3.85, 3.1, 47.21], [1.49, 5.52, 46.55], [1.93, 1.42, 46.4], [0.78, 0.24, 46.26], [0.55, 3.52, 45.67], [0.1, 0.32, 44.79], [3.28, 5.36, 44.69], [3.5, 2.01, 44.08], [1.95, 3.67, 43.98], [1.5, 0.17, 43.09], [1.27, 3.58, 42.5], [0.12, 4.76, 42.36], [0.56, 2.18, 42.22], [2.92, 6.44, 41.55], [2.48, 3.86, 41.41], [3.64, 5.04, 41.27], [3.86, 1.75, 40.67], [4.32, 4.95, 39.79], [1.13, 6.61, 39.68], [0.92, 3.27, 39.09], [2.46, 1.61, 38.97], [2.91, 5.1, 38.09], [3.14, 1.7, 37.49], [4.3, 0.52, 37.36], [3.85, 3.1, 37.21], [1.49, 5.52, 36.55], [1.93, 1.42, 36.4], [0.78, 0.24, 36.26], [0.55, 3.52, 35.67], [0.14, 0.3, 34.77], [3.29, 5.4, 34.69], [3.52, 2.0, 34.09], [1.98, 3.68, 34.04], [1.59, 0.21, 32.93], [1.28, 3.6, 32.57], [0.14, 4.81, 32.42], [0.56, 2.19, 32.28], [3.15, 6.45, 31.24], [2.49, 3.88, 31.5], [3.73, 4.93, 31.22], [4.21, 1.81, 30.35], [4.37, 4.43, 29.84], [1.35, 3.8, 28.84]], "largest_force_eV_per_A": 0.072}, "notes_on_the_results": {"warnings": ["Ag₂O's bare levels, and so the dipole, are those of its partly filled plane, and may be far from a real surface's. So may the line-up, where the crystals hardly bond.", "Alone, the slab of Ag₂O has rearranged, moving an atom of Ag by 1.3 Å. Its bare levels are that slab's, and the work is measured against it.", "Alone, the slab of Ag₂SiO₃ has rearranged, moving an atom of Ag by 1.6 Å. Its bare levels are that slab's, and the work is measured against it."]}, "run_times": ["structure search with the learned potential PET-MAD and D3 (102 atoms): 358 s on 16 vCPUs (AMD EPYC).", "r²SCAN+rVV10 potentials and edges of a bulk crystal in our DFT code, 2 runs (6 to 24 atoms): 4 to 16 s each on 16 vCPUs (AMD EPYC).", "HSE06 band edges of a bulk crystal in our DFT code (6 atoms): 6 s on 16 vCPUs (AMD EPYC).", "HSE06 band edges of a bulk crystal in our DFT code (24 atoms): 9 s on 60 vCPUs (AMD EPYC).", "r²SCAN+rVV10 relaxation of a slab in our DFT code, 3 runs (42 to 102 atoms): 45 to 242 s each on 16 vCPUs (AMD EPYC).", "r²SCAN+rVV10 single point of a slab in our DFT code, 3 runs (42 to 102 atoms): 45 to 174 s each on 16 vCPUs (AMD EPYC, Intel Xeon)."]}